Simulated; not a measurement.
{"formula": "Y8NiAu2", "space_group": "C2/m", "property": "orbital make-up of the electronic states", "method": {"name": "r²SCAN, with Löwdin's projections of the states", "program": "our DFT code", "known_error": "In our tests on 61 crystals, our DFT code and VASP agreed within 0.05 eV on a centre and 1 point on a share nine times in ten, but another choice of orbitals often changes a share by 10 to 60% of itself, and typically moves a centre by 0.1 eV, or by 0.3 for an early metal's d and 0.7 for a metal's p."}, "notes": ["Our DFT code projects the states on free atoms' orbitals, made orthogonal by Löwdin's method, and our own script averages over energy, so counts and shares are approximate.", "A shell's centre is the mean energy of the middle 80% of its filled states, over all its element's atoms, and its marks are the means around their 10% and 90% points. Its count includes its share of the bonds, so a formally empty shell has one too.", "Energies are from the Fermi level, and states are counted down to −12 eV, or −17 for Y 4d. A shell may have gaps between its marks, so its centre is a mean and needn't be a level. Weight in a distant band can pull a mark far out, and the centre too.", "Densities of states are of both spins, and are converged to about 5%, except beside narrow peaks and in dips. Those at the Fermi level are averaged over about 0.1 eV, so beside a steep edge they take in its tail.", "The rest of the states lies in shells that aren't named, such as most elements' outer s, or in no orbital, as between the atoms. Most metals' empty p shells aren't projected on, so their neighbours' counts and shares take in part of that weight.", "The d shell of Y is wide enough to take in part of the neighbours' states, so its weight in the filled states and at the Fermi level can be too high.", "These states are calculated without spin–orbit coupling, which would split Au 5d.", "The remaining notes are on the crystal's structure and ground state.", "r²SCAN can give a metal moments that are too large, or that the real one lacks, and can choose the wrong order."], "values": {"filled_shells": {"Y 4d": {"electrons_per_atom": 2.1, "centre_eV": -1.37, "lower_mark_eV": -4.2, "upper_mark_eV": -0.2}, "Ni 3d": {"electrons_per_atom": 8.8, "centre_eV": -2.04, "lower_mark_eV": -2.6, "upper_mark_eV": -1.4}, "Au 5d": {"electrons_per_atom": 9.5, "centre_eV": -5.06, "lower_mark_eV": -5.2, "upper_mark_eV": -4.9}}, "states_at_the_fermi_level_per_eV_per_atom": 0.76, "mean_states_per_eV_per_atom_in_ranges_from_the_fermi_level": {"−1.5 to 0 eV": 0.85, "−0.3 to 0 eV": 0.87, "0 to 0.3 eV": 0.6, "0 to 1.5 eV": 1.1}, "shares_at_the_fermi_level_percent": {"Y 4d": 73, "Ni 3d": 5, "Au 5d": 2, "the rest": 20}, "states_at_the_fermi_level_per_eV_per_atom_of_its_element": {"Y 4d": 0.76, "Ni 3d": 0.38, "Au 5d": 0.075}}, "structure": {"cell": {"a": 17.559, "b": 5.119, "c": 6.799, "beta": 105.88}, "sites": [["Y", "4i", 0.089, 0, 0.438], ["Y", "4i", 0.1615, 0, 0.9683], ["Y", "4i", 0.297, 0, 0.6833], ["Y", "4i", 0.4689, 0, 0.2096], ["Ni", "2a", 0, 0, 0], ["Au", "4i", 0.3126, 0, 0.2757]], "relaxed_in": "r²SCAN", "starting_structure": "a guess, made by putting other elements into a known structure and scaling its cell"}, "ground_state": {"method": "r²SCAN", "program": "our DFT code", "energy_above_hull_meV_per_atom": 62, "magnetic_order": "antiferromagnetic"}, "notes_on_the_results": {"notes": ["Within 1.5 eV of the Fermi level the density of states, per eV and atom and averaged over about 0.1 eV, is highest (1.59) at +1.40 eV. Within 1.5 eV of the Fermi level it is lowest (0.51) at +0.20 eV."]}, "run_times": {"this_property": ["Our DFT code, r²SCAN single point with density of states, with its SCF unconverged (22 atoms, 126 k-points, 520-point k-mesh for the density of states, spin-polarised): 8.3 min on 16 vCPUs (AMD EPYC).", "Our DFT code, r²SCAN single point with density of states (22 atoms, 126 k-points, 520-point k-mesh for the density of states, spin-polarised): 11 min on 32 vCPUs (AMD EPYC).", "Together these used 8.1 vCPU-hours."]}}